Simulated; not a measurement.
{"property": "segregation of a dopant, solute or vacancy to a planar fault", "host": "GaP", "host_structure": "zinc-blende", "fault": "antiphase boundary on (1 1 0)", "guest": "Sn on a site of Ga, at a charge of +1", "series": ["Guests on sites of Ga at the antiphase boundary on (1 1 0) in zinc-blende GaP"], "definition": "A segregation energy is that of the cell with the guest at a site, less that with it at the reference, 8.7 Å from the fault's middle. A negative one means that the fault binds the guest. The two elements change places across the boundary, so that as built like atoms bond, as many of each. As the clean fault relaxed, its two sides moved 0.4 Å sideways from the ideal structure's. The cell has a uniform background of opposite charge, and no free carriers. The record is for this charge alone, which needn't be the stable one.", "method": "r²SCAN in VASP 6.6.1, with plane waves and PAW, in a fixed periodic cell of 216 sites, in which the faults lie 17 Å apart and the guest 10.9 Å from its images. The learned potential PET-MAD, which knows no charge, relaxed 20 starts, with the guest or its neighbours pushed off each site. r²SCAN relaxed every atom, from each ideal site, shaken and without symmetry. It took the PAW files P, Ga and Sn_d, and our own optimiser moved the atoms. Any Bader charges are critic2's, on VASP's grid, and any moments are within the PAW spheres. The plane waves had a cutoff of 350 eV, with Gaussian smearing of 0.01 eV, and energies are taken to zero width. The k-mesh was 2×2×1, shifted off Γ. Each final structure was run with and without spin, unless it had closed shells and a gap of over 0.4 eV, and the lower state kept. HSE06 and PBEsol repeated the main sites as single points on r²SCAN's structures, at 350 and 350 eV. The structures were scaled by 1.001 for PBEsol, which brings the pure host to that functional's own volume. HSE06 began from r²SCAN's spin, at the one k-point (¼, ¼, ¼) and with a coarser grid for the orbitals, and its energies add r²SCAN's change from those to its own mesh and grid. There is no spin–orbit coupling, and no vibration or temperature. Neighbours are listed out to 2.89 Å, or to 1.22 times the nearest one's distance if that is more. The clean fault's and the perfect crystal's values are from smaller cells, with their own meshes and cutoffs. VASP's warning BRMIX is harmless where it comes from starting a charged cell with neutral atoms' densities.", "known_errors": "No segregation energy has been checked against a measurement. Wider or longer cells moved ten guests' energies by 0.003 eV (3%) on average, and at most by 0.019. A search with about three times the starts, and harder shakes, changed one of 32 cases drawn at random by over 0.01 eV: an interstitial H, by 0.08. None of those guests had a lone pair. Any checks and tests that are quoted were made in another program, our DFT code, on like cells. On 33 cases in semiconductors, the two programs' segregation energies differed on average by 0.005 eV (2%) in r²SCAN and 0.004 (2%) in HSE06, and at most by 0.04 of 1.5 eV.", "segregation_energy_on_the_site_nearest_the_fault's_middle_eV": {"r2SCAN": -0.325, "HSE06": -0.324, "PBEsol": -0.287}, "agreement": "The methods agree on the sign. They span 0.038, or 12% of their mean size.", "sites": [{"height_ang": -0.92, "segregation_energy_eV": {"r2SCAN": -0.325, "HSE06": -0.324, "PBEsol": -0.287}, "r2SCAN": {"without_the_guest": {"neighbours_ang": "1 P at 2.362, 2 P at 2.398, 1 Ga at 2.407"}, "neighbours_ang": "1 P at 2.493, 2 P at 2.531, 1 Ga at 2.597", "move_off_the_site_ang": 0.03, "bader_charge_e": 0.7, "gap_on_a_mesh_that_misses_the_band_edges_eV": 1.36}}, {"height_ang": -2.88, "segregation_energy_eV": {"r2SCAN": -0.019, "HSE06": -0.014, "PBEsol": -0.014}, "r2SCAN": {"without_the_guest": {"neighbours_ang": "2 P at 2.364, 1 P at 2.380, 1 P at 2.406"}, "neighbours_ang": "2 P at 2.497, 1 P at 2.508, 1 P at 2.538", "move_off_the_site_ang": 0.01, "bader_charge_e": 1.0, "gap_on_a_mesh_that_misses_the_band_edges_eV": 1.3}}, {"height_ang": -4.86, "segregation_energy_eV": {"r2SCAN": -0.003}, "r2SCAN": {"without_the_guest": {"neighbours_ang": "1 P at 2.353, 1 P at 2.359, 2 P at 2.367"}, "neighbours_ang": "2 P at 2.488, 2 P at 2.497", "move_off_the_site_ang": 0.01, "bader_charge_e": 1.0, "gap_on_a_mesh_that_misses_the_band_edges_eV": 1.46}}, {"height_ang": -6.76, "segregation_energy_eV": {"r2SCAN": -0.017}, "r2SCAN": {"without_the_guest": {"neighbours_ang": "2 P at 2.367, 2 P at 2.375"}, "neighbours_ang": "2 P at 2.497, 2 P at 2.506", "move_off_the_site_ang": 0.01, "bader_charge_e": 1.0, "gap_on_a_mesh_that_misses_the_band_edges_eV": 1.51}}, {"height_ang": 8.7, "role": "the reference", "stands_at_eV": 0.0, "r2SCAN": {"without_the_guest": {"neighbours_ang": "2 P at 2.361, 2 P at 2.368"}, "neighbours_ang": "2 P at 2.492, 2 P at 2.497", "move_off_the_site_ang": 0.01, "bader_charge_e": 1.0, "gap_on_a_mesh_that_misses_the_band_edges_eV": 1.59}}], "clean_fault_r2SCAN": {"energy_mJ_per_m2": 569, "expansion_along_the_normal_ang": 0.016, "volume_for_each_site_ang3": 20.44}, "perfect_crystal_r2SCAN": {"space_group": "F-43m (216)", "unstrained_cell_to_which_the_indices_refer": {"a_ang": 5.466, "b_ang": 5.466, "c_ang": 5.466, "alpha": 90.0, "beta": 90.0, "gamma": 90.0}, "bulk_modulus_at_fixed_shape_and_sites_GPa": 91, "unstrained_gap_on_its_own_denser_mesh_eV": 1.9}, "structures_r2SCAN": {"about": "The atoms are those nearest the guest, in Å from it, with z along the fault's normal.", "cell_ang": [[0.0, 10.933, 0.0], [-11.596, 0.0, 0.0], [0.0, 0.0, 34.819]], "at_a_height_of_-0.92_ang": ["Sn 0.000 0.000 0.000", "P -0.001 -1.280 -2.139", "P 2.023 1.520 -0.060", "P -2.024 1.519 -0.060", "Ga -0.001 -1.654 2.003", "P 1.941 2.551 1.892", "P -1.941 2.551 1.892", "Ga 1.970 -2.604 -2.001", "Ga -1.972 -2.604 -2.001", "P 0.000 -0.266 3.880", "Ga 3.899 0.010 -0.018", "Ga -3.900 0.010 -0.018", "Ga -0.001 0.172 -4.012", "P 1.964 -2.966 1.877", "P -1.966 -2.966 1.877", "Ga 1.940 2.933 -2.029", "Ga -1.942 2.933 -2.028", "Ga 0.000 3.964 1.837"], "at_the_reference": ["Sn 0.000 0.000 0.000", "P 0.000 1.435 -2.036", "P 0.001 1.436 2.037", "P -2.033 -1.449 0.001", "P 2.033 -1.449 0.000", "Ga 3.904 0.024 0.001", "Ga -3.904 0.024 0.001", "Ga 0.000 -0.028 -3.912", "Ga 0.001 -0.027 3.913", "Ga 1.973 2.767 -1.960", "Ga -1.973 2.767 -1.960", "Ga -1.973 2.768 1.962", "Ga 1.974 2.768 1.962", "Ga 1.944 -2.772 -1.992", "Ga 1.944 -2.771 1.994", "Ga -1.944 -2.772 -1.992", "Ga -1.942 -2.771 1.994"]}, "run_times": ["r²SCAN relaxation of the perfect crystal, in VASP (2 atoms): 101 s on 16 vCPUs (AMD EPYC).", "a search of a boundary's structures on the learned potential PET-MAD (36 atoms): 53 s on 16 vCPUs (AMD EPYC).", "r²SCAN relaxation of a fault, with single points of it and of the perfect crystal, in VASP (36 atoms): 2,203 s on 32 vCPUs (AMD EPYC).", "a search of a guest's sites and forms on the learned potential PET-MAD (216 atoms): 93 s on 16 vCPUs (Intel Xeon).", "r²SCAN runs of the wide cell without a guest, in VASP, 2 runs (216 atoms): 403 to 2,933 s each on 32 vCPUs (AMD EPYC).", "r²SCAN relaxation and single point of a guest at one site, in VASP, 5 runs (216 atoms): 1,811 to 3,409 s each on 32 vCPUs (AMD EPYC).", "HSE06 single points on r²SCAN's structures, in VASP, 3 runs (216 atoms): 2,156 to 2,825 s each on 32 vCPUs (AMD EPYC).", "PBEsol search for the perfect crystal's volume, in VASP (2 atoms): 11 s on 16 vCPUs (AMD EPYC).", "PBEsol single points on r²SCAN's structures, in VASP, 3 runs (216 atoms): 265 to 318 s each on 32 vCPUs (AMD EPYC, Intel Xeon)."]}